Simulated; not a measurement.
{"material": "R-3m BaGeF₆(11-20) on P-4m2 AlGaAs₂(100) [zincblende (110)]", "family": "junctions of semiconductors and insulators", "design": {"substrate": "AlGaAs2", "film": "BaGeF6", "fit": 1}, "method": "One abrupt interface between two stoichiometric slabs in vacuum, at 0 K, with the film strained to the substrate. Indices are on the axes of each space group's standard setting. Each crystal was relaxed beforehand in r²SCAN+rVV10 in VASP. The learned potential PET-MAD ranked its faces and endings, and with D3 chose the arrangement, and but for magnetic metals and some other magnets set the film's thinning and inner displacements and each slab's far face, which DFT holds as they are. r²SCAN+rVV10 in our DFT code (PAW, 480 eV, dipole correction) relaxed up to 6 Å on each side of the interface, and the same atoms of each slab alone, for up to three pairs of endings. The values are those of the pair with the highest work of separation less the cost of its two cuts, which is the potential's less what the bare slabs gain in DFT. Band edges are those of the unstrained bulk crystals in HSE06, plus any spin–orbit shift from r²SCAN in VASP, lined up by the atoms' potentials in each slab's middle, and followed to the interface along any field there.", "check_against_measurements": {"summary": "The valence offsets were compared with published measurements on 103 pairs, whatever face was measured, and the conduction offsets on 40, many of them derived from measured gaps. They were 0.91 and 0.93 eV off (root mean square). Half of the valence offsets were within 0.38 eV, but 19 missed by over 1 eV, and the worst by 3.9 eV. Sorted afterwards, those with a face that is said to be made neutral by a partly filled plane, or with a warning of a field, did no better than predicting no change, and those with a gap of over 6 eV were about 1.2 eV off. The work and the dipole are unchecked. About a fifth of the library was added after this comparison: most of its magnets, ordered alloys and semimetals, every crystal of over 24 atoms, and those with Pr, Nd or a noble gas.", "properties": {"valence offset": {"bar": "missed, with a mean error in a change of 0.92 eV, against a bar of 0.35 and 1.76 for predicting no change", "least_change_taken_as_resolved": "0.95 eV"}, "conduction offset": {"bar": "missed, with a mean error in a change of 0.70 eV, against a bar of 0.35 and 1.42 for predicting no change", "least_change_taken_as_resolved": "0.95 eV"}}}, "warnings": ["Under this face, AlGaAs₂'s ordered cell has planes with unlike shares of Ga and Al, where a random alloy's are alike. So its bare levels and the values belong to this ordering and ending, and needn't be the alloy's.", "AlGaAs₂ is a small ordered cell, which stands for a crystal whose mixed atoms are usually disordered. Its gap and band edges may differ from a random one's by a few tenths of an eV.", "Nothing tests how far the two crystals would react in time, or whether this interface could be grown. Other faces, endings or oxygen contents can give very different values."], "substrate": {"formula": "AlGaAs2", "space_group": "P-4m2", "lattice_lengths_A": [3.996, 3.996, 5.672], "face": "(100)", "cells_in_the_ending": 1, "outer_planes_before_relaxing": "AlAs, GaAs at 2.0 Å", "on_the_relaxed_bare_face": "each element's outermost atom lies at a depth of 0.0 Å for As, 0.7 Å for Al and 2.1 Å for Ga", "hse06_gap_eV": 1.75, "r2scan_rvv10_gap_without_spin_orbit_coupling_eV": 1.46, "spin_orbit_coupling_included": true, "bare_ionisation_energy_eV": 5.41, "bare_electron_affinity_eV": 3.66}, "film": {"formula": "BaGeF6", "space_group": "R-3m", "lattice_lengths_A": [7.271, 7.271, 7.058], "face": "(11-20)", "cells_in_the_ending": 1, "outer_planes_before_relaxing": "F₂, BaGeF₂ at 1.3 Å, F₂ at 2.5 Å", "on_the_relaxed_bare_face": "each element's outermost atom lies at a depth of 0.0 Å for F, 1.2 Å for Ge and 1.4 Å for Ba", "note": "The lattice lengths are the unstrained crystal's, and the bare levels the strained film's.", "hse06_gap_eV": 8.56, "r2scan_rvv10_gap_without_spin_orbit_coupling_eV": 7.0, "spin_orbit_coupling_included": true, "bare_ionisation_energy_eV": 10.82, "bare_electron_affinity_eV": 2.26}, "fit": "4 cells of BaGeF₆(11-20) on 5 of AlGaAs₂(100), with [0001] along [011], in 113.3 Å² and 280 atoms; the film is strained by −1.7% and −2.8% in the plane and +1.7% along its normal", "values": {"valence_offset_eV": -6.26, "conduction_offset_eV": 0.55, "work_of_separation_J_per_m2": 0.22, "shortest_distance_across_A": 1.91, "interface_dipole_eV": -0.85, "alignment": "straddling (type I), with the lower conduction edge in AlGaAs₂ and the higher valence edge in AlGaAs₂"}, "standard_errors": {}, "definitions": {"valence_offset_eV": "The film's valence edge less the substrate's.", "conduction_offset_eV": "The film's conduction edge less the substrate's.", "work_of_separation_J_per_m2": "The energy to part the interface into two relaxed slabs, with the film still strained.", "shortest_distance_across_A": "The shortest distance between an atom of the substrate and one of the film.", "interface_dipole_eV": "How far joining raises the film's levels against the substrate's, from where a common vacuum level puts them."}, "search": ["the learned potential PET-MAD, with D3's dispersion, relaxed 32 placings of 2 pairs of endings, and has a work of separation of 0.35 J/m² for this one", "AlGaAs₂ ends, before relaxing and in one cell of its face, in AlAs, GaAs at 2.0 Å", "BaGeF₆ ends, before relaxing and in one cell of its face, in F₂, BaGeF₂ at 1.3 Å, F₂ at 2.5 Å", "AlGaAs₂'s indices are on its ordered cell's axes, and its (100) is the (110) face of its parent zincblende"], "other_endings": ["in the same DFT with AlGaAs₂ ending in GaAs, AlAs at 2.0 Å, which ranks 0.05 J/m² behind: valence offset −5.30 eV, conduction offset +1.50 eV, dipole +0.01 eV and work of separation 0.18 J/m², with a bare ionisation energy of 5.51 eV for AlGaAs₂ and F–As nearest across (its joined cell's furthest atom, of Ga, moved 0.67 Å)"], "bonding": "shortest distance across 1.91 Å (F–Al, the film's atom first); contacts within 1.17 times their covalent radii and 0.7 Å of both atoms' shortest: F–Al 1.8 per nm² at 1.91–2.00 Å, Ba–As 1.8 per nm² at 3.50–3.82 Å", "structure": {"cell_A": [[3.996, 5.672, 0.0], [-11.988, 11.344, 0.0], [0.0, 0.0, 56.0]], "symbols": "Ga As Al As Ga As Al As Ga As Al As Ga As Al As Ga As Al As Ga As Al As Ga As Al As Ga As Al As Ga As Al As Ga As Al As Ga As Al As Ga As Al As Ga As Al As Ga As Al As Ga As Al As Ga As Al As Ga As Al As Ga As Al As Ga As Al As Ga As Al As Ga As Al As Ga As Al As Ga As Al As Ga As Al As Ga As Al As Ga As Al As Ga As Al As Ga As Al As Ga As Al As Ga As Al As F F Ba Ge F F F F F F Ba Ge F F F F F F Ba Ge F F F F F F Ba Ge F F F F F F Ba Ge F F F F F F Ba Ge F F F F F F Ba Ge F F F F F F Ba Ge F F F F F F Ba Ge F F F F F F Ba Ge F F F F F F Ba Ge F F F F F F Ba Ge F F F F F F Ba Ge F F F F F F Ba Ge F F F F F F Ba Ge F F F F F F Ba Ge F F F F F F Ba Ge F F F F F F Ba Ge F F F F F F Ba Ge F F F F F F Ba Ge F F F F", "substrate_atoms": 120, "positions_from_the_learned_potential_A": [[-7.99, 10.93, 7.62], [-9.99, 9.75, 6.93], [-5.99, 14.19, 9.06], [-7.99, 12.78, 9.18], [-7.99, 11.33, 11.18], [-9.99, 9.89, 11.13], [-5.99, 14.18, 13.16], [-7.99, 12.76, 13.16], [-7.99, 11.34, 15.15], [-9.99, 9.92, 15.15], [-5.99, 14.18, 17.15], [-7.99, 12.76, 17.15], [-7.99, 11.34, 19.15], [-9.99, 9.92, 19.15], [-5.99, 14.18, 21.15], [-7.99, 12.76, 21.15], [-7.99, 11.34, 23.15], [-9.99, 9.92, 23.15], [-6.0, 14.17, 25.13], [-7.98, 12.74, 25.12], [-7.96, 11.35, 27.17], [-9.97, 9.95, 27.11], [-5.99, 13.74, 28.62], [-8.01, 12.65, 29.2], [-4.0, 5.25, 7.62], [-2.0, 9.75, 6.93], [-2.0, 8.52, 9.06], [-4.0, 7.1, 9.18], [-3.99, 5.65, 11.18], [-2.0, 9.89, 11.13], [-2.0, 8.51, 13.16], [-4.0, 7.09, 13.16], [-4.0, 5.67, 15.15], [-2.0, 9.92, 15.15], [-2.0, 8.51, 17.15], [-4.0, 7.09, 17.15], [-4.0, 5.67, 19.15], [-2.0, 9.92, 19.15], [-2.0, 8.51, 21.15], [-4.0, 7.09, 21.15], [-4.0, 5.67, 23.15], [-2.0, 9.92, 23.15], [-2.0, 8.51, 25.13], [-4.0, 7.1, 25.14], [-3.96, 5.73, 27.21], [-1.99, 9.99, 27.09], [-1.97, 8.13, 28.61], [-3.9, 6.93, 29.32], [-4.0, 10.93, 7.62], [-6.0, 9.75, 6.93], [-5.99, 8.52, 9.06], [-4.0, 12.78, 9.18], [-3.99, 11.33, 11.18], [-5.99, 9.89, 11.13], [-5.99, 8.51, 13.16], [-4.0, 12.76, 13.16], [-4.0, 11.34, 15.15], [-5.99, 9.92, 15.15], [-5.99, 8.51, 17.15], [-4.0, 12.76, 17.15], [-4.0, 11.34, 19.15], [-5.99, 9.92, 19.15], [-5.99, 8.51, 21.15], [-4.0, 12.76, 21.15], [-4.0, 11.34, 23.15], [-5.99, 9.92, 23.15], [-6.01, 8.51, 25.2], [-4.01, 12.74, 25.16], [-4.06, 11.32, 27.23], [-6.02, 9.83, 27.28], [-6.0, 8.2, 29.21], [-4.05, 12.52, 29.36], [-7.99, 16.6, 7.62], [1.99, 4.08, 6.93], [2.0, 2.85, 9.06], [-0.0, 1.43, 9.18], [-7.99, 17.0, 11.18], [2.0, 4.22, 11.13], [2.0, 2.84, 13.16], [-0.0, 1.42, 13.16], [0.0, 0.0, 15.15], [2.0, 4.25, 15.15], [2.0, 2.84, 17.15], [-0.0, 1.42, 17.15], [0.0, 0.0, 19.15], [2.0, 4.25, 19.15], [2.0, 2.84, 21.15], [-0.0, 1.42, 21.15], [0.0, 0.0, 23.15], [2.0, 4.25, 23.15], [-9.97, 14.18, 25.18], [0.02, 1.41, 25.15], [0.03, 0.05, 27.24], [2.04, 4.27, 27.17], [-9.95, 14.11, 29.11], [0.06, 1.36, 29.32], [-0.0, 5.25, 7.62], [-2.0, 4.08, 6.93], [-2.0, 2.85, 9.06], [-0.0, 7.1, 9.18], [0.0, 5.65, 11.18], [-2.0, 4.22, 11.13], [-2.0, 2.84, 13.16], [-0.0, 7.09, 13.16], [-0.0, 5.67, 15.15], [-2.0, 4.25, 15.15], [-2.0, 2.84, 17.15], [-0.0, 7.09, 17.15], [-0.0, 5.67, 19.15], [-2.0, 4.25, 19.15], [-2.0, 2.84, 21.15], [-0.0, 7.09, 21.15], [-0.0, 5.67, 23.15], [-2.0, 4.25, 23.15], [-1.99, 2.81, 25.12], [-0.0, 7.09, 25.1], [0.03, 5.67, 27.11], [-2.0, 4.25, 27.08], [-2.0, 2.43, 28.67], [-0.02, 6.89, 29.21], [-5.9, 8.91, 49.07], [-6.17, 6.3, 49.02], [-6.07, 14.72, 47.68], [-6.07, 7.63, 47.86], [-7.89, 7.64, 47.88], [-4.26, 7.62, 47.78], [-6.17, 6.4, 46.52], [-6.04, 8.91, 46.57], [-5.0, 13.85, 45.3], [-3.1, 7.04, 45.27], [-7.07, 9.75, 44.09], [-5.07, 12.58, 44.02], [-4.86, 8.3, 44.07], [-7.27, 6.95, 44.01], [-3.14, 7.05, 42.77], [-5.03, 13.87, 42.77], [-6.02, 8.9, 41.61], [-6.13, 6.34, 41.6], [-6.08, 14.71, 40.34], [-6.08, 7.62, 40.34], [-7.86, 7.56, 40.34], [-4.29, 7.68, 40.33], [-6.14, 6.34, 39.07], [-6.02, 8.9, 39.07], [-5.02, 13.86, 37.91], [-3.13, 7.05, 37.9], [-7.07, 9.75, 36.72], [-5.06, 12.58, 36.66], [-4.84, 8.32, 36.54], [-7.26, 6.94, 36.64], [-3.06, 7.07, 35.36], [-5.0, 13.84, 35.37], [-6.08, 9.19, 33.6], [-6.13, 6.7, 34.14], [-3.98, 10.62, 33.03], [-6.03, 7.7, 32.66], [-7.82, 7.69, 32.54], [-4.24, 7.83, 32.66], [-5.98, 6.24, 31.68], [-5.96, 8.77, 31.01], [-7.9, 13.17, 49.07], [-8.17, 10.55, 49.02], [-0.08, 1.96, 47.68], [-8.07, 11.88, 47.86], [-9.88, 11.9, 47.88], [-6.26, 11.87, 47.78], [-8.17, 10.66, 46.52], [-8.04, 13.16, 46.57], [-11.0, 12.43, 45.3], [-5.1, 11.29, 45.27], [-9.07, 14.0, 44.09], [-11.06, 11.16, 44.02], [-6.86, 12.55, 44.07], [-9.27, 11.2, 44.01], [-5.14, 11.3, 42.77], [-11.02, 12.45, 42.77], [-8.02, 13.15, 41.61], [-8.13, 10.59, 41.6], [-0.09, 1.95, 40.34], [-8.08, 11.88, 40.34], [-9.86, 11.81, 40.34], [-6.29, 11.94, 40.33], [-8.14, 10.6, 39.07], [-8.02, 13.16, 39.07], [-11.01, 12.44, 37.91], [-5.13, 11.3, 37.9], [-9.06, 13.99, 36.74], [-11.07, 11.17, 36.66], [-6.85, 12.55, 36.64], [-9.28, 11.19, 36.66], [-5.1, 11.28, 35.4], [-10.99, 12.46, 35.39], [-8.07, 13.09, 34.35], [-8.15, 10.58, 34.29], [-6.09, 14.69, 33.08], [-8.12, 11.86, 33.02], [-9.93, 11.79, 32.96], [-6.29, 11.92, 32.95], [-8.14, 10.56, 31.8], [-8.09, 13.26, 31.92], [2.09, 6.08, 49.07], [1.82, 3.46, 49.02], [-2.08, 6.21, 47.68], [1.92, 4.79, 47.86], [0.11, 4.81, 47.88], [-8.26, 16.12, 47.78], [1.82, 3.57, 46.52], [1.95, 6.08, 46.57], [-1.01, 5.34, 45.3], [-7.09, 15.54, 45.27], [0.92, 6.91, 44.09], [-1.07, 4.08, 44.02], [3.13, 5.46, 44.07], [0.72, 4.11, 44.01], [-7.14, 15.56, 42.77], [-1.03, 5.36, 42.77], [1.97, 6.06, 41.61], [1.86, 3.5, 41.6], [-2.09, 6.2, 40.34], [1.91, 4.79, 40.34], [0.13, 4.72, 40.34], [-8.29, 16.19, 40.33], [1.85, 3.51, 39.07], [1.97, 6.07, 39.07], [-1.02, 5.35, 37.91], [-7.13, 15.56, 37.9], [0.9, 6.91, 36.71], [-1.07, 4.06, 36.65], [3.12, 5.47, 36.58], [0.72, 4.09, 36.59], [-7.13, 15.58, 35.37], [-1.01, 5.31, 35.34], [1.77, 5.67, 33.88], [1.87, 3.19, 33.34], [-0.25, 1.74, 33.06], [1.88, 4.67, 32.38], [0.1, 4.5, 32.2], [-8.31, 16.05, 32.46], [2.02, 3.66, 30.71], [1.96, 6.13, 31.42], [-3.91, 4.66, 49.07], [-0.18, 7.72, 49.02], [-4.07, 10.46, 47.68], [-0.08, 9.05, 47.86], [-1.89, 9.06, 47.88], [-2.26, 3.36, 47.78], [-0.18, 7.82, 46.52], [-4.05, 4.66, 46.57], [-3.0, 9.6, 45.3], [-1.1, 2.78, 45.27], [-5.08, 5.5, 44.09], [-3.07, 8.33, 44.02], [-2.86, 4.05, 44.07], [-1.28, 8.37, 44.01], [-1.14, 2.8, 42.77], [-3.03, 9.61, 42.77], [-4.02, 4.64, 41.61], [-0.14, 7.76, 41.6], [-4.08, 10.46, 40.34], [-0.08, 9.04, 40.34], [-1.87, 8.98, 40.34], [-2.3, 3.43, 40.33], [-0.15, 7.76, 39.07], [-4.03, 4.65, 39.07], [-3.02, 9.61, 37.91], [-1.14, 2.79, 37.9], [-5.05, 5.51, 36.71], [-3.05, 8.34, 36.65], [-2.86, 4.04, 36.59], [-1.27, 8.38, 36.7], [-1.11, 2.72, 35.43], [-2.95, 9.64, 35.37], [-4.14, 4.8, 34.13], [-0.21, 7.91, 34.35], [-2.02, 6.21, 32.95], [-0.06, 9.09, 32.98], [-1.87, 9.06, 32.79], [-2.25, 3.44, 33.15], [-0.02, 7.66, 31.93], [-3.82, 4.56, 31.65]], "relaxed_positions_A": [[-7.99, 10.93, 7.62], [-9.99, 9.75, 6.93], [-5.99, 14.19, 9.06], [-7.99, 12.78, 9.18], [-7.99, 11.33, 11.18], [-9.99, 9.89, 11.13], [-5.99, 14.18, 13.16], [-7.99, 12.76, 13.16], [-7.99, 11.34, 15.15], [-9.99, 9.92, 15.15], [-5.99, 14.18, 17.15], [-7.99, 12.76, 17.15], [-7.99, 11.34, 19.15], [-9.99, 9.92, 19.15], [-5.99, 14.18, 21.15], [-7.99, 12.76, 21.15], [-7.99, 11.34, 23.15], [-9.99, 9.92, 23.15], [-5.99, 14.19, 25.13], [-7.97, 12.75, 25.13], [-7.94, 11.37, 27.16], [-9.96, 9.97, 27.12], [-5.99, 13.76, 28.63], [-7.99, 12.63, 29.22], [-4.0, 5.25, 7.62], [-2.0, 9.75, 6.93], [-2.0, 8.52, 9.06], [-4.0, 7.1, 9.18], [-3.99, 5.65, 11.18], [-2.0, 9.89, 11.13], [-2.0, 8.51, 13.16], [-4.0, 7.09, 13.16], [-4.0, 5.67, 15.15], [-2.0, 9.92, 15.15], [-2.0, 8.51, 17.15], [-4.0, 7.09, 17.15], [-4.0, 5.67, 19.15], [-2.0, 9.92, 19.15], [-2.0, 8.51, 21.15], [-4.0, 7.09, 21.15], [-4.0, 5.67, 23.15], [-2.0, 9.92, 23.15], [-1.99, 8.52, 25.13], [-3.99, 7.1, 25.16], [-3.95, 5.73, 27.21], [-1.98, 10.02, 27.1], [-1.96, 8.16, 28.59], [-3.89, 6.96, 29.35], [-4.0, 10.93, 7.62], [-6.0, 9.75, 6.93], [-5.99, 8.52, 9.06], [-4.0, 12.78, 9.18], [-3.99, 11.33, 11.18], [-5.99, 9.89, 11.13], [-5.99, 8.51, 13.16], [-4.0, 12.76, 13.16], [-4.0, 11.34, 15.15], [-5.99, 9.92, 15.15], [-5.99, 8.51, 17.15], [-4.0, 12.76, 17.15], [-4.0, 11.34, 19.15], [-5.99, 9.92, 19.15], [-5.99, 8.51, 21.15], [-4.0, 12.76, 21.15], [-4.0, 11.34, 23.15], [-5.99, 9.92, 23.15], [-6.0, 8.51, 25.19], [-4.01, 12.74, 25.18], [-4.05, 11.34, 27.22], [-6.01, 9.85, 27.28], [-6.0, 8.19, 29.17], [-4.06, 12.54, 29.37], [-7.99, 16.6, 7.62], [1.99, 4.08, 6.93], [2.0, 2.85, 9.06], [-0.0, 1.43, 9.18], [-7.99, 17.0, 11.18], [2.0, 4.22, 11.13], [2.0, 2.84, 13.16], [0.0, 1.42, 13.16], [0.0, 0.0, 15.15], [2.0, 4.25, 15.15], [2.0, 2.84, 17.15], [0.0, 1.42, 17.15], [0.0, 0.0, 19.15], [2.0, 4.25, 19.15], [2.0, 2.84, 21.15], [0.0, 1.42, 21.15], [0.0, 0.0, 23.15], [2.0, 4.25, 23.15], [-9.96, 14.19, 25.17], [0.02, 1.41, 25.17], [0.01, 0.04, 27.22], [2.03, 4.26, 27.19], [-9.95, 14.06, 29.1], [0.05, 1.33, 29.34], [-0.0, 5.25, 7.62], [-2.0, 4.08, 6.93], [-2.0, 2.85, 9.06], [-0.0, 7.1, 9.18], [0.0, 5.65, 11.18], [-2.0, 4.22, 11.13], [-2.0, 2.84, 13.16], [0.0, 7.09, 13.16], [0.0, 5.67, 15.15], [-2.0, 4.25, 15.15], [-2.0, 2.84, 17.15], [0.0, 7.09, 17.15], [0.0, 5.67, 19.15], [-2.0, 4.25, 19.15], [-2.0, 2.84, 21.15], [0.0, 7.09, 21.15], [0.0, 5.67, 23.15], [-2.0, 4.25, 23.15], [-1.99, 2.82, 25.12], [-0.0, 7.08, 25.12], [0.02, 5.65, 27.11], [-2.0, 4.25, 27.11], [-2.01, 2.41, 28.68], [-0.04, 6.89, 29.2], [-5.96, 8.86, 48.91], [-6.23, 6.24, 48.86], [-6.13, 14.66, 47.51], [-6.13, 7.58, 47.69], [-7.95, 7.59, 47.72], [-4.32, 7.56, 47.62], [-6.23, 6.35, 46.35], [-6.1, 8.86, 46.4], [-5.06, 13.8, 45.13], [-3.16, 6.98, 45.11], [-7.13, 9.69, 43.92], [-5.13, 12.53, 43.86], [-4.92, 8.24, 43.9], [-7.33, 6.89, 43.85], [-3.2, 7.0, 42.6], [-5.09, 13.81, 42.61], [-6.08, 8.84, 41.44], [-6.19, 6.28, 41.44], [-6.14, 14.66, 40.17], [-6.14, 7.57, 40.17], [-7.92, 7.51, 40.18], [-4.35, 7.63, 40.17], [-6.2, 6.29, 38.9], [-6.08, 8.85, 38.91], [-5.08, 13.81, 37.74], [-3.2, 6.99, 37.74], [-7.11, 9.69, 36.47], [-5.12, 12.52, 36.49], [-4.89, 8.26, 36.39], [-7.32, 6.9, 36.52], [-3.09, 7.0, 35.22], [-5.05, 13.79, 35.21], [-6.1, 9.11, 33.66], [-6.21, 6.61, 34.12], [-4.05, 10.55, 32.75], [-6.05, 7.65, 32.65], [-7.85, 7.64, 32.54], [-4.26, 7.77, 32.73], [-5.97, 6.18, 31.68], [-5.94, 8.74, 31.09], [-7.96, 13.11, 48.91], [-8.23, 10.5, 48.86], [-0.14, 1.9, 47.51], [-8.13, 11.83, 47.69], [-9.94, 11.84, 47.72], [-6.32, 11.82, 47.62], [-8.23, 10.6, 46.35], [-8.1, 13.11, 46.4], [-11.06, 12.38, 45.13], [-5.16, 11.24, 45.11], [-9.13, 13.95, 43.92], [-11.12, 11.11, 43.86], [-6.92, 12.5, 43.9], [-9.33, 11.15, 43.85], [-5.2, 11.25, 42.6], [-11.08, 12.39, 42.61], [-8.08, 13.1, 41.44], [-8.19, 10.54, 41.44], [-0.15, 1.89, 40.17], [-8.14, 11.82, 40.17], [-9.92, 11.76, 40.18], [-6.35, 11.88, 40.17], [-8.2, 10.54, 38.9], [-8.08, 13.1, 38.91], [-11.07, 12.39, 37.74], [-5.19, 11.25, 37.74], [-9.12, 13.94, 36.5], [-11.12, 11.11, 36.48], [-6.9, 12.49, 36.51], [-9.33, 11.13, 36.51], [-5.13, 11.24, 35.23], [-11.06, 12.4, 35.24], [-8.08, 12.98, 34.28], [-8.21, 10.5, 34.17], [-6.13, 14.63, 32.87], [-8.17, 11.8, 32.91], [-9.99, 11.72, 32.9], [-6.35, 11.86, 32.83], [-8.21, 10.51, 31.69], [-8.2, 13.25, 31.9], [2.03, 6.02, 48.91], [1.76, 3.41, 48.86], [-2.14, 6.15, 47.51], [1.86, 4.74, 47.69], [0.05, 4.75, 47.72], [-8.32, 16.07, 47.62], [1.76, 3.51, 46.35], [1.89, 6.02, 46.4], [-1.07, 5.29, 45.13], [-7.15, 15.49, 45.11], [0.86, 6.86, 43.92], [-1.13, 4.02, 43.86], [3.07, 5.41, 43.9], [0.66, 4.06, 43.85], [-7.2, 15.5, 42.6], [-1.09, 5.3, 42.61], [1.91, 6.01, 41.44], [1.8, 3.45, 41.44], [-2.15, 6.15, 40.17], [1.85, 4.73, 40.17], [0.07, 4.67, 40.18], [-8.35, 16.14, 40.17], [1.79, 3.45, 38.9], [1.91, 6.01, 38.91], [-1.08, 5.3, 37.74], [-7.19, 15.5, 37.74], [0.85, 6.85, 36.46], [-1.12, 4.01, 36.47], [3.07, 5.41, 36.45], [0.67, 4.05, 36.46], [-7.17, 15.51, 35.21], [-1.05, 5.25, 35.17], [1.75, 5.72, 33.83], [1.81, 3.2, 33.48], [-0.28, 1.73, 32.8], [1.83, 4.61, 32.39], [0.05, 4.46, 32.26], [-8.35, 15.99, 32.52], [1.94, 3.52, 30.83], [1.94, 6.0, 31.35], [-3.97, 4.6, 48.91], [-0.24, 7.66, 48.86], [-4.13, 10.41, 47.51], [-0.14, 8.99, 47.69], [-1.95, 9.0, 47.72], [-2.32, 3.31, 47.62], [-0.24, 7.76, 46.35], [-4.11, 4.6, 46.4], [-3.06, 9.54, 45.13], [-1.16, 2.73, 45.11], [-5.14, 5.44, 43.92], [-3.13, 8.27, 43.86], [-2.92, 3.99, 43.9], [-1.34, 8.31, 43.85], [-1.21, 2.74, 42.6], [-3.09, 9.56, 42.61], [-4.08, 4.59, 41.44], [-0.2, 7.7, 41.44], [-4.14, 10.4, 40.17], [-0.15, 8.98, 40.17], [-1.93, 8.92, 40.18], [-2.36, 3.37, 40.17], [-0.21, 7.7, 38.9], [-4.09, 4.59, 38.91], [-3.08, 9.55, 37.74], [-1.2, 2.74, 37.74], [-5.11, 5.46, 36.46], [-3.09, 8.28, 36.47], [-2.91, 3.99, 36.43], [-1.32, 8.33, 36.59], [-1.14, 2.66, 35.27], [-3.0, 9.57, 35.2], [-4.21, 4.81, 33.94], [-0.3, 7.95, 34.3], [-2.11, 6.16, 32.64], [-0.1, 9.03, 32.87], [-1.9, 8.99, 32.61], [-2.29, 3.43, 33.08], [0.02, 7.54, 31.94], [-3.84, 4.41, 31.47]], "largest_force_eV_per_A": 0.021}, "notes_on_the_results": {"warnings": ["In the slab of BaGeF₆, the elements' potentials have shifted from the bulk's by amounts that differ by 0.29 eV, and their mean places its edges."]}, "run_times": ["structure search with the learned potential PET-MAD and D3 (280 atoms): 1,365 s on 16 vCPUs (AMD EPYC).", "r²SCAN+rVV10 potentials and edges of a bulk crystal in our DFT code, 2 runs (4 to 8 atoms): 5 to 7 s each on 16 vCPUs (AMD EPYC, Intel Xeon).", "HSE06 band edges of a bulk crystal in our DFT code, 2 runs (4 to 8 atoms): 9 to 10 s each on 16 vCPUs (AMD EPYC, Intel Xeon).", "r²SCAN+rVV10 relaxation of a slab in our DFT code, 7 runs (120 to 280 atoms): 123 to 3,833 s each on 16 vCPUs (AMD EPYC, Intel Xeon).", "r²SCAN+rVV10 single point of a slab in our DFT code, 2 runs (280 atoms): 397 to 477 s each on 60 vCPUs (AMD EPYC).", "r²SCAN+rVV10 single point of a slab in our DFT code, 3 runs (120 to 160 atoms): 146 to 187 s each on 16 vCPUs (AMD EPYC, Intel Xeon)."]}